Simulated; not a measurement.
{"series": "Adsorption of the compounds MCp2 on α-cristobalite SiO₂(101) with 4.9 F per nm²", "what_changes": "the central atom M", "about": "These values are gathered from the members' own records, and the series may have further members that aren't given here. A pair of members is compared in the methods that have both. The methods disagree on it if two put it in opposite orders, each by more than any stated margin, and it's otherwise too close to tell if one is within that margin. Signs are counted likewise. A percentage is null where the mean size is within the margin. Agreement between methods doesn't show that they're right.", "quantities": [{"quantity": "adsorption energy, in eV", "methods_and_checks": ["Plane-wave PAW DFT, with one adsorbate in a periodic slab's cell. A learned potential proposed the poses, r²SCAN+rVV10 relaxed the best, and the other functionals took its lowest structure, which they relaxed again on metals and left as it was elsewhere, so another form may be lower in them. Each value is for the lowest structure found in which the adsorbate stays whole, counted from the clean slab and the free adsorbate, and is negative for binding. A member that reacted in every start, or in effect in its lowest structure, is missing. Reactions weren't searched for and no barrier was calculated, so a member with no remark on a lower product may be only metastable too. Members can also differ in their cell, as each one's coverage shows, and unlike surfaces in their slab's thickness and in how fully they're ended."], "members": [{"member": "MgCp2", "note": "0.6 per nm²; no bond to the surface; its class is unchecked against measurements", "r²SCAN+rVV10": -0.46, "rev-vdW-DF2": -0.37, "RPBE-D3": -0.39, "HSE06-D3": -0.47, "ωB97M-V": -0.49}, {"member": "CoCp2", "note": "0.6 per nm²; no bond to the surface; its class is unchecked against measurements", "r²SCAN+rVV10": -0.47, "rev-vdW-DF2": -0.37, "RPBE-D3": -0.39, "HSE06-D3": -0.47, "ωB97M-V": -0.5}, {"member": "RuCp2", "note": "0.6 per nm²; no bond to the surface; its class is unchecked against measurements", "r²SCAN+rVV10": -0.47, "rev-vdW-DF2": -0.37, "RPBE-D3": -0.41, "HSE06-D3": -0.49, "ωB97M-V": -0.5}], "agreement": {"margin": 0.05, "all methods": {"on_each_member's_sign": {"agree": 3, "disagree": 0}, "on_each_pair's_order": {"agree": 0, "disagree": 0, "too_close_to_tell": 3}}, "rev-vdW-DF2 against r²SCAN+rVV10": {"on_each_member's_sign": {"agree": 3, "disagree": 0}, "on_each_pair's_order": {"agree": 0, "disagree": 0, "too_close_to_tell": 3}, "mean_difference": 0.0967, "mean_absolute_difference_as_percent_of_the_mean_size": 20.7, "mean_absolute_difference_in_changes_between_members_as_percent_of_their_mean_size": null}, "RPBE-D3 against r²SCAN+rVV10": {"on_each_member's_sign": {"agree": 3, "disagree": 0}, "on_each_pair's_order": {"agree": 0, "disagree": 0, "too_close_to_tell": 3}, "mean_difference": 0.07, "mean_absolute_difference_as_percent_of_the_mean_size": 15.0, "mean_absolute_difference_in_changes_between_members_as_percent_of_their_mean_size": null}, "HSE06-D3 against r²SCAN+rVV10": {"on_each_member's_sign": {"agree": 3, "disagree": 0}, "on_each_pair's_order": {"agree": 0, "disagree": 0, "too_close_to_tell": 3}, "mean_difference": -0.01, "mean_absolute_difference_as_percent_of_the_mean_size": 2.1, "mean_absolute_difference_in_changes_between_members_as_percent_of_their_mean_size": null}, "ωB97M-V against r²SCAN+rVV10": {"on_each_member's_sign": {"agree": 3, "disagree": 0}, "on_each_pair's_order": {"agree": 0, "disagree": 0, "too_close_to_tell": 3}, "mean_difference": -0.03, "mean_absolute_difference_as_percent_of_the_mean_size": 6.4, "mean_absolute_difference_in_changes_between_members_as_percent_of_their_mean_size": null}}}]}